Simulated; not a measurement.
{"series": "The size of Ti on a site of Al in crystals with a gap, at the charge 0", "what_changes": "the host", "about": "These values are gathered from the members' own records, and the series may have further members that aren't given here. A pair of members is compared in the methods that have both. The methods disagree on it if two put it in opposite orders, each by more than any stated margin, and it's otherwise too close to tell if one is within that margin. Signs are counted likewise. A percentage is null where the mean size is within the margin. Agreement between methods doesn't show that they're right.", "quantities": [{"quantity": "the relaxation volume, in Å³", "methods_and_checks": ["Plane-wave PAW DFT, from supercells' stresses, with each method on its own lattice. Against measurements, and as a share of their mean size, HSE06 missed the volumes of 12 dopants in Si, Ge, GaAs and diamond by 20% on average, the pressure shifts of 16 levels in Si, Ge, GaAs and InP by 19%, and the traceless dipoles of 6 defects in Si and diamond by 26%, with every clear sign right. Most of those levels' shifts are largely the band's own. No other host was checked, and so no oxide or nitride."], "members": [{"member": "rhombohedral LaAlO3", "HSE06": 8.8, "DD-r²SCAN": 9.1, "r²SCAN": 8.6}, {"member": "wurtzite AlN", "HSE06": 4.8, "DD-r²SCAN": 5.0, "r²SCAN": 4.8}, {"member": "zinc-blende AlAs", "HSE06": 5.9, "DD-r²SCAN": 5.9, "r²SCAN": 5.6}], "agreement": {"margin": 0.7, "all methods": {"on_each_member's_sign": {"agree": 3, "disagree": 0}, "on_each_pair's_order": {"agree": 3, "disagree": 0}}, "DD-r²SCAN against HSE06": {"on_each_member's_sign": {"agree": 3, "disagree": 0}, "on_each_pair's_order": {"agree": 3, "disagree": 0}, "mean_difference": 0.167, "mean_absolute_difference_as_percent_of_the_mean_size": 2.6, "mean_absolute_difference_in_changes_between_members_as_percent_of_their_mean_size": 7.5}, "r²SCAN against HSE06": {"on_each_member's_sign": {"agree": 3, "disagree": 0}, "on_each_pair's_order": {"agree": 3, "disagree": 0}, "mean_difference": -0.167, "mean_absolute_difference_as_percent_of_the_mean_size": 2.6, "mean_absolute_difference_in_changes_between_members_as_percent_of_their_mean_size": 7.5}}}]}